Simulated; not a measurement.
{"material": "P4/nmm TmOI(001) on Pnma La₂TiO₅(100)", "family": "junctions of semiconductors and insulators", "design": {"substrate": "La2TiO5", "film": "TmOI", "fit": 1}, "method": "One abrupt interface between two stoichiometric slabs in vacuum, at 0 K, with the film strained to the substrate. Indices are on the axes of each space group's standard setting. Each crystal was relaxed beforehand in r²SCAN+rVV10 in VASP. The learned potential PET-MAD ranked its faces and endings, and with D3 chose the arrangement, and but for magnetic metals and some other magnets set the film's thinning and inner displacements and each slab's far face, which DFT holds as they are. r²SCAN+rVV10 in our DFT code (PAW, 480 eV, dipole correction) relaxed up to 6 Å on each side of the interface, and the same atoms of each slab alone, for up to three pairs of endings. The values are those of the pair with the highest work of separation less the cost of its two cuts, which is the potential's less what the bare slabs gain in DFT. Band edges are those of the unstrained bulk crystals in HSE06, plus any spin–orbit shift from r²SCAN in VASP, lined up by the atoms' potentials in each slab's middle, and followed to the interface along any field there.", "check_against_measurements": {"summary": "The valence offsets were compared with published measurements on 103 pairs, whatever face was measured, and the conduction offsets on 40, many of them derived from measured gaps. They were 0.91 and 0.93 eV off (root mean square). Half of the valence offsets were within 0.38 eV, but 19 missed by over 1 eV, and the worst by 3.9 eV. Sorted afterwards, those with a face that is said to be made neutral by a partly filled plane, or with a warning of a field, did no better than predicting no change, and those with a gap of over 6 eV were about 1.2 eV off. The work and the dipole are unchecked. About a fifth of the library was added after this comparison: most of its magnets, ordered alloys and semimetals, every crystal of over 24 atoms, and those with Pr, Nd or a noble gas.", "properties": {"valence offset": {"bar": "missed, with a mean error in a change of 0.92 eV, against a bar of 0.35 and 1.76 for predicting no change", "least_change_taken_as_resolved": "0.95 eV"}, "conduction offset": {"bar": "missed, with a mean error in a change of 0.70 eV, against a bar of 0.35 and 1.42 for predicting no change", "least_change_taken_as_resolved": "0.95 eV"}}}, "known_limit": "Where our DFT code holds a lanthanide's 4f shell in the core, it uses pslibrary's PAW files with an added f projector. That projector was set by agreement with VASP, so a repeat in VASP isn't wholly independent.", "warnings": ["The 4f electrons of Tm are held in the core, as for a trivalent atom, by pslibrary's PAW files with an added f projector that was set by agreement with VASP.", "Only those faces of La₂TiO₅ that have small cells were tried, so it may have one of lower energy.", "Nothing tests how far the two crystals would react in time, or whether this interface could be grown. Other faces, endings or oxygen contents can give very different values."], "caution": "Some of these results are doubtful; see the notes after them.", "substrate": {"formula": "La2TiO5", "space_group": "Pnma", "lattice_lengths_A": [10.996, 3.919, 11.378], "face": "(100)", "cells_in_the_ending": 1, "outer_planes_before_relaxing": "O, O at 0.5 Å, La at 1.1 Å, La at 1.6 Å (the cut goes through a plane of O₂, and leaves it partly filled, with O)", "on_the_relaxed_bare_face": "each element's outermost atom lies at a depth of 0.0 Å for O, 0.7 Å for La and 1.4 Å for Ti", "hse06_gap_eV": 5.09, "r2scan_rvv10_gap_without_spin_orbit_coupling_eV": 3.82, "spin_orbit_coupling_included": true, "bare_ionisation_energy_eV": 6.49, "bare_electron_affinity_eV": 1.39}, "film": {"formula": "TmOI", "space_group": "P4/nmm", "lattice_lengths_A": [3.853, 3.853, 9.14], "face": "(001)", "cells_in_the_ending": 1, "outer_planes_before_relaxing": "I, Tm at 1.9 Å, O₂ at 3.0 Å", "on_the_relaxed_bare_face": "each element's outermost atom lies at a depth of 0.0 Å for I, 1.9 Å for Tm and 2.9 Å for O", "note": "The lattice lengths are the unstrained crystal's, and the bare levels the strained film's.", "hse06_gap_eV": 4.01, "r2scan_rvv10_gap_without_spin_orbit_coupling_eV": 3.72, "spin_orbit_coupling_included": true, "bare_ionisation_energy_eV": 6.49, "bare_electron_affinity_eV": 2.48}, "fit": "3 cells of TmOI(001) on 1 of La₂TiO₅(100), with [100] along [010], in 44.6 Å² and 100 atoms; the film is strained by +1.7% and −1.6% in the plane and +0.1% along its normal", "values": {"valence_offset_eV": 0.31, "conduction_offset_eV": -0.78, "work_of_separation_J_per_m2": 0.42, "shortest_distance_across_A": 3.34, "interface_dipole_eV": 0.31, "alignment": "straddling (type I), with the lower conduction edge in TmOI and the higher valence edge in TmOI"}, "standard_errors": {}, "definitions": {"valence_offset_eV": "The film's valence edge less the substrate's.", "conduction_offset_eV": "The film's conduction edge less the substrate's.", "work_of_separation_J_per_m2": "The energy to part the interface into two relaxed slabs, with the film still strained.", "shortest_distance_across_A": "The shortest distance between an atom of the substrate and one of the film.", "interface_dipole_eV": "How far joining raises the film's levels against the substrate's, from where a common vacuum level puts them."}, "search": ["the learned potential PET-MAD, with D3's dispersion, relaxed 32 placings, and has a work of separation of 0.51 J/m² for this one", "La₂TiO₅ ends, before relaxing and in one cell of its face, in O, O at 0.5 Å, La at 1.1 Å, La at 1.6 Å (the cut goes through a plane of O₂, and leaves it partly filled, with O)", "TmOI ends, before relaxing and in one cell of its face, in I, Tm at 1.9 Å, O₂ at 3.0 Å", "the potential has no spin, and was given Y in place of Tm"], "other_endings": [], "bonding": "shortest distance across 3.34 Å (I–O, the film's atom first); contacts within 1.17 times their covalent radii and 0.7 Å of both atoms' shortest: I–La 9.0 per nm² at 3.54–3.72 Å", "structure": {"cell_A": [[3.919, 0.0, 0.0], [0.0, 11.378, 0.0], [0.0, 0.0, 51.84]], "symbols": "O O La La Ti O O O O O O Ti La La O O O O La La Ti O O O O O O Ti La La O O O O La La Ti O O O O O O Ti La La O O O O La La Ti O O O O O O Ti La La O O I Tm O O Tm I I Tm O O Tm I I Tm O O Tm I I Tm O O Tm I I Tm O O Tm I I Tm O O Tm I", "substrate_atoms": 64, "positions_from_the_learned_potential_A": [[2.15, 6.86, 6.72], [1.03, 2.66, 6.72], [1.01, 8.63, 7.42], [1.02, 4.95, 7.57], [1.01, 1.66, 8.13], [2.92, 8.74, 8.72], [1.0, 11.03, 8.34], [2.96, 1.52, 8.72], [0.92, 7.02, 9.18], [2.93, 5.19, 8.96], [1.0, 3.17, 9.28], [2.89, 6.99, 9.55], [2.95, 10.84, 9.97], [2.95, 3.27, 10.57], [2.91, 7.2, 11.3], [0.99, 10.2, 11.43], [2.94, 1.16, 11.68], [0.98, 3.76, 12.0], [0.98, 8.13, 12.64], [0.98, 0.7, 13.08], [0.98, 4.23, 13.72], [2.94, 8.29, 14.0], [0.98, 6.08, 14.09], [2.94, 4.27, 14.2], [0.98, 9.96, 14.48], [2.94, 0.39, 14.59], [0.98, 2.6, 14.68], [2.94, 9.92, 14.96], [2.94, 6.38, 15.6], [2.94, 2.44, 16.04], [2.94, 9.44, 16.68], [0.98, 6.85, 17.0], [2.94, 4.53, 17.18], [0.98, 1.93, 17.5], [0.98, 8.94, 18.14], [0.98, 4.99, 18.58], [0.98, 1.46, 19.22], [2.94, 8.77, 19.5], [0.98, 10.99, 19.58], [2.94, 1.42, 19.7], [0.98, 7.11, 19.97], [2.94, 5.3, 20.09], [0.98, 3.09, 20.18], [2.94, 7.14, 20.46], [2.94, 10.68, 21.09], [2.94, 3.25, 21.53], [2.94, 7.62, 22.18], [0.98, 10.18, 22.46], [2.94, 1.16, 22.73], [0.97, 4.16, 22.84], [0.98, 8.08, 23.61], [0.99, 0.54, 24.19], [0.92, 4.36, 24.6], [2.95, 8.2, 24.87], [0.97, 6.1, 25.33], [2.93, 4.32, 24.91], [0.99, 9.83, 25.42], [2.95, 0.29, 25.72], [0.98, 2.67, 25.53], [2.97, 9.71, 26.0], [2.93, 6.46, 26.68], [2.94, 2.64, 26.82], [2.98, 8.8, 27.47], [3.16, 4.55, 27.76], [3.02, 4.61, 45.12], [1.06, 2.71, 43.21], [1.07, 4.61, 42.07], [3.02, 2.71, 42.11], [3.02, 4.61, 40.98], [1.06, 2.71, 39.09], [3.02, 4.61, 35.84], [1.06, 2.72, 33.92], [1.06, 4.61, 32.77], [3.02, 2.72, 32.81], [3.02, 4.63, 31.7], [1.07, 2.66, 29.81], [3.02, 0.81, 45.12], [1.06, 10.3, 43.21], [1.07, 0.81, 42.07], [3.02, 10.3, 42.11], [3.02, 0.82, 40.98], [1.06, 10.3, 39.09], [3.02, 0.82, 35.84], [1.06, 10.29, 33.96], [1.06, 0.81, 32.82], [3.02, 10.29, 32.88], [3.02, 0.78, 31.74], [1.05, 10.31, 29.82], [3.02, 8.4, 45.12], [1.06, 6.5, 43.21], [1.07, 8.4, 42.07], [3.02, 6.5, 42.11], [3.02, 8.4, 40.98], [1.06, 6.51, 39.09], [3.02, 8.4, 35.84], [1.06, 6.51, 33.92], [1.06, 8.4, 32.8], [3.02, 6.51, 32.82], [3.02, 8.43, 31.71], [1.07, 6.54, 29.79]], "relaxed_positions_A": [[2.15, 6.86, 6.72], [1.03, 2.66, 6.72], [1.01, 8.63, 7.42], [1.02, 4.95, 7.57], [1.01, 1.66, 8.13], [2.92, 8.74, 8.72], [1.0, 11.03, 8.34], [2.96, 1.52, 8.72], [0.92, 7.02, 9.18], [2.93, 5.19, 8.96], [1.0, 3.17, 9.28], [2.89, 6.99, 9.55], [2.95, 10.84, 9.97], [2.95, 3.27, 10.57], [2.91, 7.2, 11.3], [0.99, 10.2, 11.43], [2.94, 1.16, 11.68], [0.98, 3.76, 12.0], [0.98, 8.13, 12.64], [0.98, 0.7, 13.08], [0.98, 4.23, 13.72], [2.94, 8.29, 14.0], [0.98, 6.08, 14.09], [2.94, 4.27, 14.2], [0.98, 9.96, 14.48], [2.94, 0.39, 14.59], [0.98, 2.6, 14.68], [2.94, 9.92, 14.96], [2.94, 6.38, 15.6], [2.94, 2.44, 16.04], [2.94, 9.44, 16.68], [0.98, 6.85, 17.0], [2.94, 4.53, 17.18], [0.98, 1.93, 17.5], [0.98, 8.94, 18.14], [0.98, 4.99, 18.58], [0.98, 1.46, 19.22], [2.94, 8.77, 19.5], [0.98, 10.99, 19.58], [2.94, 1.42, 19.7], [0.98, 7.11, 19.97], [2.94, 5.3, 20.09], [0.98, 3.09, 20.18], [2.94, 7.14, 20.46], [2.94, 10.68, 21.09], [2.94, 3.25, 21.53], [2.94, 7.62, 22.18], [0.98, 10.2, 22.48], [2.94, 1.17, 22.75], [0.98, 4.09, 22.89], [0.98, 8.1, 23.6], [0.99, 0.55, 24.18], [0.99, 4.34, 24.64], [2.95, 8.21, 24.88], [0.99, 6.11, 25.34], [2.94, 4.32, 24.98], [0.99, 9.85, 25.43], [2.95, 0.31, 25.77], [0.99, 2.67, 25.59], [2.95, 9.72, 26.0], [2.95, 6.45, 26.66], [2.95, 2.63, 26.84], [2.96, 8.8, 27.47], [2.98, 4.55, 27.85], [2.99, 4.63, 44.94], [1.03, 2.73, 43.02], [1.03, 4.63, 41.88], [2.99, 2.73, 41.92], [2.99, 4.63, 40.79], [1.03, 2.74, 38.9], [2.99, 4.63, 35.65], [1.03, 2.75, 33.75], [1.03, 4.64, 32.65], [2.99, 2.75, 32.7], [2.99, 4.66, 31.61], [1.02, 2.68, 29.81], [2.99, 0.84, 44.94], [1.03, 10.32, 43.02], [1.03, 0.84, 41.88], [2.99, 10.32, 41.92], [2.99, 0.84, 40.79], [1.03, 10.32, 38.9], [2.99, 0.84, 35.65], [1.03, 10.31, 33.79], [1.03, 0.84, 32.72], [2.99, 10.31, 32.77], [2.99, 0.8, 31.69], [1.02, 10.35, 29.79], [2.99, 8.42, 44.94], [1.03, 6.53, 43.02], [1.03, 8.42, 41.88], [2.99, 6.53, 41.92], [2.99, 8.43, 40.79], [1.03, 6.53, 38.9], [2.99, 8.43, 35.65], [1.03, 6.53, 33.74], [1.03, 8.43, 32.69], [2.99, 6.53, 32.71], [2.99, 8.45, 31.64], [1.02, 6.57, 29.79]], "largest_force_eV_per_A": 0.041}, "notes_on_the_results": {"warnings": ["La₂TiO₅'s bare levels, and so the dipole, are those of its partly filled plane, and may be far from a real surface's. So may the line-up, where the crystals hardly bond.", "In the slab of TmOI, the elements' potentials have shifted from the bulk's by amounts that differ by 0.32 eV, and their mean places its edges.", "Alone, the slab of La₂TiO₅ has rearranged, moving an atom of O by 1.7 Å. Its bare levels are that slab's, and the work is measured against it."]}, "run_times": ["structure search with the learned potential PET-MAD and D3 (100 atoms): 215 s on 16 vCPUs (AMD EPYC).", "r²SCAN+rVV10 potentials and edges of a bulk crystal in our DFT code, 2 runs (6 to 32 atoms): 6 to 9 s each on 16 vCPUs (AMD EPYC).", "HSE06 band edges of a bulk crystal in our DFT code (32 atoms): 17 s on 60 vCPUs (AMD EPYC).", "HSE06 band edges of a bulk crystal in our DFT code (6 atoms): 29 s on 16 vCPUs (AMD EPYC).", "r²SCAN+rVV10 relaxation of a slab in our DFT code, 3 runs (36 to 100 atoms): 49 to 558 s each on 16 vCPUs (AMD EPYC, Intel Xeon).", "r²SCAN+rVV10 single point of a slab in our DFT code, 3 runs (36 to 100 atoms): 24 to 235 s each on 16 vCPUs (AMD EPYC, Intel Xeon)."]}